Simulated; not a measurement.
{"material": "Pbca ZnAs(001) on I-42m Zr₃GeO₈(101)", "family": "junctions of semiconductors and insulators", "design": {"substrate": "Zr3GeO8", "film": "ZnAs", "fit": 1}, "method": "One abrupt interface between two stoichiometric slabs in vacuum, at 0 K, with the film strained to the substrate. Indices are on the axes of each space group's standard setting. Each crystal was relaxed beforehand in r²SCAN+rVV10 in VASP. The learned potential PET-MAD ranked its faces and endings, and with D3 chose the arrangement, and but for magnetic metals and some other magnets set the film's thinning and inner displacements and each slab's far face, which DFT holds as they are. r²SCAN+rVV10 in our DFT code (PAW, 480 eV, dipole correction) relaxed up to 6 Å on each side of the interface, and the same atoms of each slab alone, for up to three pairs of endings. The values are those of the pair with the highest work of separation less the cost of its two cuts, which is the potential's less what the bare slabs gain in DFT. Band edges are those of the unstrained bulk crystals in HSE06, plus any spin–orbit shift, lined up by the atoms' potentials in each slab's middle, and followed to the interface along any field there. The spin–orbit shifts of Zr₃GeO₈ and ZnAs are from r²SCAN in VASP.", "check_against_measurements": {"summary": "The valence offsets were compared with published measurements on 103 pairs, whatever face was measured, and the conduction offsets on 40, many of them derived from measured gaps. They were 0.91 and 0.93 eV off (root mean square). Half of the valence offsets were within 0.38 eV, but 19 missed by over 1 eV, and the worst by 3.9 eV. Sorted afterwards, those with a face that is said to be made neutral by a partly filled plane, or with a warning of a field, did no better than predicting no change, and those with a gap of over 6 eV were about 1.2 eV off. The work and the dipole are unchecked. About a fifth of the library was added after this comparison: most of its magnets, ordered alloys and semimetals, every crystal of over 24 atoms, and those with Pr, Nd or a noble gas.", "properties": {"valence offset": {"bar": "missed, with a mean error in a change of 0.92 eV, against a bar of 0.35 and 1.76 for predicting no change", "least_change_taken_as_resolved": "0.95 eV"}, "conduction offset": {"bar": "missed, with a mean error in a change of 0.70 eV, against a bar of 0.35 and 1.42 for predicting no change", "least_change_taken_as_resolved": "0.95 eV"}}}, "known_limit": "Our DFT code often warns that a k-mesh, which is shifted off Γ, lacks the crystal's symmetry. For 107 bulk crystals with that warning, the HSE06 gaps were within 0.1 eV of VASP's. Its effect on the slabs is untested.", "warnings": ["Nothing tests how far the two crystals would react in time, or whether this interface could be grown. Other faces, endings or oxygen contents can give very different values."], "caution": "Some of these results are doubtful; see the notes after them.", "substrate": {"formula": "Zr3GeO8", "space_group": "I-42m", "lattice_lengths_A": [5.009, 5.009, 10.454], "face": "(101)", "cells_in_the_ending": 1, "outer_planes_before_relaxing": "ZrO, O₂ at 0.8 Å, Ge at 1.4 Å, O₂ at 2.0 Å", "on_the_relaxed_bare_face": "each element's outermost atom lies at a depth of 0.0 Å for O, 0.6 Å for Zr and 1.2 Å for Ge", "hse06_gap_eV": 5.72, "r2scan_rvv10_gap_without_spin_orbit_coupling_eV": 4.58, "spin_orbit_coupling_included": true, "bare_ionisation_energy_eV": 7.28, "bare_electron_affinity_eV": 1.57}, "film": {"formula": "ZnAs", "space_group": "Pbca", "lattice_lengths_A": [5.661, 7.215, 7.531], "face": "(001)", "cells_in_the_ending": 1, "outer_planes_before_relaxing": "Zn₂As₂, Zn₂As₂ at 1.9 Å", "on_the_relaxed_bare_face": "each element's outermost atom lies at a depth of 0.0 Å for As and 0.6 Å for Zn", "note": "The lattice lengths are the unstrained crystal's, and the bare levels the strained film's.", "hse06_gap_eV": 0.91, "r2scan_rvv10_gap_without_spin_orbit_coupling_eV": 0.78, "spin_orbit_coupling_included": true, "bare_ionisation_energy_eV": 4.92, "bare_electron_affinity_eV": 4.01}, "fit": "2 cells of ZnAs(001) on 3 of Zr₃GeO₈(101), with [110] along [1-3-1], in 87.1 Å² and 240 atoms; the film is strained by +4.1% and +2.4% in the plane and −1.9% along its normal", "values": {"valence_offset_eV": 3.37, "conduction_offset_eV": -1.43, "work_of_separation_J_per_m2": 0.92, "shortest_distance_across_A": 1.95, "interface_dipole_eV": 1.01, "alignment": "straddling (type I), with the lower conduction edge in ZnAs and the higher valence edge in ZnAs"}, "standard_errors": {}, "definitions": {"valence_offset_eV": "The film's valence edge less the substrate's.", "conduction_offset_eV": "The film's conduction edge less the substrate's.", "work_of_separation_J_per_m2": "The energy to part the interface into two relaxed slabs, with the film still strained.", "shortest_distance_across_A": "The shortest distance between an atom of the substrate and one of the film.", "interface_dipole_eV": "How far joining raises the film's levels against the substrate's, from where a common vacuum level puts them."}, "search": ["the learned potential PET-MAD, with D3's dispersion, relaxed 48 placings of 3 pairs of endings, and has a work of separation of 1.04 J/m² for this one", "Zr₃GeO₈ ends, before relaxing and in one cell of its face, in ZrO, O₂ at 0.8 Å, Ge at 1.4 Å, O₂ at 2.0 Å", "ZnAs ends, before relaxing and in one cell of its face, in Zn₂As₂, Zn₂As₂ at 1.9 Å"], "other_endings": ["in the same DFT with Zr₃GeO₈ ending in ZrO, O at 0.3 Å, ZrO at 1.2 Å, O₂ at 1.8 Å, which ranks 0.03 J/m² behind: valence offset +3.28 eV, conduction offset −1.52 eV, dipole +0.76 eV and work of separation 0.89 J/m², with a bare ionisation energy of 7.44 eV for Zr₃GeO₈ and Zn–O nearest across (its joined cell's furthest atom, of Zn, moved 0.85 Å)", "in the same DFT with Zr₃GeO₈ ending in O, ZrO at 0.6 Å, ZrO at 1.5 Å, O at 1.8 Å (the cut goes through a plane of O₂, and leaves it partly filled, with O), which ranks 0.09 J/m² behind: valence offset +3.46 eV, conduction offset −1.34 eV, dipole +0.66 eV and work of separation 1.00 J/m², with a bare ionisation energy of 7.72 eV for Zr₃GeO₈ and Zn–O nearest across (its joined cell's furthest atom, of Zn, moved 1.01 Å; less sure, for the start of a reaction or of mixing)"], "bonding": "shortest distance across 1.95 Å (Zn–O, the film's atom first); contacts within 1.17 times their covalent radii and 0.7 Å of both atoms' shortest: Zn–O 4.6 per nm² at 1.95–2.08 Å, As–Zr 4.6 per nm² at 2.73–3.14 Å", "structure": {"cell_A": [[7.513, 5.796, 0.0], [-7.513, 5.796, 0.0], [0.0, 0.0, 53.76]], "symbols": "O Zr O O Zr O O Ge O O Zr O O Zr O O Zr O O Ge O O Zr O O Zr O O Zr O O Ge O O Zr O O Zr O O Zr O O Ge O O Zr O O Zr O O Zr O O Ge O O Zr O O Zr O O Zr O O Ge O O Zr O O Zr O O Zr O O Ge O O Zr O O Zr O O Zr O O Ge O O Zr O O Zr O O Zr O O Ge O O Zr O O Zr O O Zr O O Ge O O Zr O O Zr O O Zr O O Ge O O Zr O O Zr O O Zr O O Ge O O Zr O Zn Zn As As As As Zn Zn Zn Zn As As As As Zn Zn Zn Zn As As As As Zn Zn Zn Zn As As As As Zn Zn Zn Zn As As As As Zn Zn Zn Zn As As As As Zn Zn Zn Zn As As As As Zn Zn Zn Zn As As As As Zn Zn Zn Zn As As As As Zn Zn Zn Zn As As As As Zn Zn Zn Zn As As As As Zn Zn Zn Zn As As As As Zn Zn", "substrate_atoms": 144, "positions_from_the_learned_potential_A": [[-1.04, 7.32, 7.08], [2.79, 8.81, 7.75], [-4.06, 4.84, 7.42], [1.18, 10.21, 8.42], [-0.04, 6.25, 8.45], [1.57, 7.55, 8.91], [-1.07, 8.64, 9.38], [0.1, 9.93, 9.78], [-3.53, 5.36, 10.33], [-0.98, 6.18, 10.34], [2.49, 7.44, 10.85], [1.12, 9.4, 11.11], [-4.05, 3.16, 11.88], [-4.99, 5.1, 12.01], [0.98, 7.02, 12.16], [-1.44, 6.56, 12.89], [-0.0, 8.54, 13.13], [1.52, 9.82, 13.6], [-3.57, 4.87, 13.7], [2.5, 6.18, 14.25], [1.44, 7.49, 14.81], [-0.99, 8.34, 14.91], [2.5, 9.62, 15.38], [-1.44, 5.8, 15.62], [-4.02, 5.34, 16.34], [-0.0, 7.26, 16.51], [0.99, 9.19, 16.68], [3.57, 8.73, 17.4], [-0.0, 10.7, 17.64], [-0.99, 6.19, 18.12], [1.44, 7.04, 18.21], [2.5, 8.35, 18.77], [1.45, 9.65, 19.35], [-3.46, 4.71, 19.46], [-0.03, 6.0, 19.88], [-1.42, 7.94, 20.11], [1.0, 7.48, 20.88], [-0.01, 9.4, 21.02], [-6.48, 5.51, 21.16], [-3.92, 5.09, 21.94], [2.51, 6.99, 22.13], [-1.0, 8.22, 22.62], [1.29, 9.3, 22.81], [-4.96, 4.67, 23.31], [-0.69, 6.07, 24.36], [1.74, 7.03, 23.95], [0.15, 8.08, 24.26], [-4.15, 3.94, 24.68], [1.46, 1.52, 7.08], [-2.21, 8.81, 7.75], [5.96, 4.84, 7.42], [3.69, 4.41, 8.42], [-5.05, 6.25, 8.45], [-3.44, 7.55, 8.91], [1.43, 2.84, 9.38], [2.61, 4.14, 9.78], [6.49, 5.36, 10.33], [-5.99, 6.18, 10.34], [-2.52, 7.44, 10.85], [3.62, 3.61, 11.11], [-1.54, 8.96, 11.88], [5.02, 5.1, 12.01], [-4.03, 7.02, 12.16], [-6.44, 6.56, 12.89], [2.5, 2.74, 13.13], [4.02, 4.03, 13.6], [-1.07, 10.67, 13.7], [-2.5, 6.18, 14.25], [-3.57, 7.49, 14.81], [1.52, 2.54, 14.91], [-2.5, 9.62, 15.38], [-6.44, 5.8, 15.62], [5.99, 5.34, 16.34], [-5.01, 7.26, 16.51], [3.49, 3.39, 16.68], [-1.44, 8.73, 17.4], [2.5, 4.91, 17.64], [-5.99, 6.19, 18.12], [-3.57, 7.04, 18.21], [-2.5, 8.35, 18.77], [3.95, 3.86, 19.35], [-0.98, 10.52, 19.45], [-4.99, 6.0, 19.86], [1.07, 2.15, 20.14], [-4.02, 7.54, 20.9], [2.51, 3.66, 21.06], [3.57, 5.5, 21.26], [6.17, 5.06, 21.99], [-2.56, 7.0, 22.19], [1.53, 2.52, 22.58], [3.94, 3.46, 23.02], [5.19, 4.68, 23.43], [-5.97, 6.03, 23.83], [-3.43, 6.78, 23.96], [2.53, 2.13, 24.29], [-1.01, 10.03, 24.61], [3.97, 7.32, 7.08], [0.29, 3.01, 7.75], [0.95, 4.84, 7.42], [-1.32, 4.41, 8.42], [4.97, 6.25, 8.45], [-0.93, 1.76, 8.91], [-3.57, 2.84, 9.38], [-2.4, 4.14, 9.78], [1.48, 5.36, 10.33], [4.03, 6.18, 10.34], [-0.01, 1.65, 10.85], [-1.39, 3.61, 11.11], [0.96, 3.16, 11.88], [0.01, 5.1, 12.01], [-1.52, 1.23, 12.16], [3.57, 6.56, 12.89], [-2.5, 2.74, 13.13], [-0.99, 4.03, 13.6], [1.44, 4.87, 13.7], [-0.0, 0.39, 14.25], [-1.07, 1.69, 14.81], [4.02, 8.34, 14.91], [-0.0, 3.82, 15.38], [3.57, 5.8, 15.62], [0.99, 5.34, 16.34], [5.01, 7.26, 16.51], [-1.52, 3.39, 16.68], [1.07, 2.93, 17.4], [-2.5, 4.91, 17.64], [4.02, 6.19, 18.12], [-1.07, 1.24, 18.21], [-0.0, 2.55, 18.77], [-1.04, 3.87, 19.36], [1.54, 4.73, 19.51], [5.0, 6.01, 19.88], [3.61, 7.93, 20.1], [-1.51, 1.74, 20.95], [-2.48, 3.67, 21.03], [-1.47, 5.54, 21.27], [1.14, 5.08, 22.14], [0.07, 1.18, 22.11], [3.96, 8.39, 22.52], [-1.22, 3.66, 23.09], [0.19, 4.68, 23.6], [4.31, 6.12, 23.96], [-0.79, 1.31, 23.96], [-2.51, 2.28, 24.19], [1.3, 3.92, 24.78], [-4.89, 6.29, 46.06], [-1.14, 9.42, 46.07], [-2.66, 5.6, 46.68], [1.1, 4.31, 46.67], [-1.63, 7.16, 45.08], [2.12, 2.75, 45.08], [0.45, 5.92, 44.78], [-3.31, 3.98, 44.78], [0.64, 9.03, 43.12], [-3.12, 6.67, 43.13], [-1.65, 4.31, 42.89], [-5.41, 5.59, 42.89], [-2.72, 8.51, 41.39], [1.03, 7.19, 41.38], [2.49, 9.5, 41.18], [-1.29, 6.21, 41.18], [-5.02, 6.6, 39.42], [-1.28, 9.11, 39.42], [-2.72, 5.61, 39.21], [1.04, 4.29, 39.21], [-1.63, 7.18, 37.7], [2.13, 2.71, 37.7], [0.67, 6.19, 37.48], [-3.07, 3.69, 37.48], [0.67, 9.09, 35.73], [-3.08, 6.59, 35.74], [-1.63, 4.28, 35.51], [-5.39, 5.61, 35.51], [-2.72, 8.51, 34.0], [1.03, 7.19, 34.0], [2.49, 9.5, 33.79], [-1.29, 6.21, 33.79], [-5.02, 6.6, 32.04], [-1.28, 9.11, 32.04], [-2.72, 5.61, 31.82], [1.04, 4.29, 31.83], [-1.63, 7.18, 30.33], [2.1, 2.71, 30.32], [0.66, 6.19, 30.08], [-3.08, 3.72, 30.07], [0.51, 9.36, 28.61], [-3.16, 6.77, 28.41], [-1.59, 4.34, 28.04], [-5.32, 5.58, 28.12], [-2.88, 8.47, 26.62], [0.83, 7.64, 26.96], [2.72, 9.45, 26.55], [-1.19, 6.24, 26.38], [2.62, 6.29, 46.06], [-1.14, 3.62, 46.07], [4.85, 5.6, 46.68], [1.1, 10.11, 46.67], [-1.63, 1.37, 45.08], [2.12, 8.55, 45.08], [-7.06, 5.92, 44.78], [4.21, 3.98, 44.78], [0.64, 3.23, 43.12], [4.4, 6.67, 43.13], [-1.65, 10.11, 42.89], [2.11, 5.59, 42.89], [-2.72, 2.71, 41.39], [1.03, 1.39, 41.38], [2.49, 3.7, 41.18], [6.23, 6.21, 41.18], [2.49, 6.6, 39.42], [-1.28, 3.31, 39.42], [4.79, 5.61, 39.21], [1.04, 10.09, 39.21], [-1.63, 1.39, 37.7], [2.13, 8.51, 37.7], [-6.84, 6.19, 37.48], [4.44, 3.69, 37.48], [0.67, 3.29, 35.73], [4.43, 6.59, 35.74], [-1.63, 10.08, 35.51], [2.12, 5.61, 35.51], [-2.72, 2.71, 34.0], [1.03, 1.39, 34.0], [2.49, 3.7, 33.79], [6.23, 6.21, 33.79], [2.49, 6.6, 32.04], [-1.28, 3.31, 32.04], [4.79, 5.61, 31.82], [1.04, 10.09, 31.83], [-1.62, 1.4, 30.34], [2.15, 8.52, 30.35], [-6.85, 6.21, 30.1], [4.4, 3.67, 30.05], [0.53, 3.17, 28.43], [4.58, 6.46, 28.3], [-1.8, 10.11, 28.09], [2.12, 5.86, 28.07], [-2.69, 2.54, 26.88], [1.13, 1.45, 26.73], [2.31, 4.01, 26.53], [7.38, 5.83, 25.29]], "relaxed_positions_A": [[-1.04, 7.32, 7.08], [2.79, 8.81, 7.75], [-4.06, 4.84, 7.42], [1.18, 10.21, 8.42], [-0.04, 6.25, 8.45], [1.57, 7.55, 8.91], [-1.07, 8.64, 9.38], [0.1, 9.93, 9.78], [-3.53, 5.36, 10.33], [-0.98, 6.18, 10.34], [2.49, 7.44, 10.85], [1.12, 9.4, 11.11], [-4.05, 3.16, 11.88], [-4.99, 5.1, 12.01], [0.98, 7.02, 12.16], [-1.44, 6.56, 12.89], [0.0, 8.54, 13.13], [1.52, 9.82, 13.6], [-3.57, 4.87, 13.7], [2.5, 6.18, 14.25], [1.44, 7.49, 14.81], [-0.99, 8.34, 14.91], [2.5, 9.62, 15.38], [-1.44, 5.8, 15.62], [-4.02, 5.34, 16.34], [0.0, 7.26, 16.51], [0.99, 9.19, 16.68], [3.57, 8.73, 17.4], [0.0, 10.7, 17.64], [-0.99, 6.19, 18.12], [1.44, 7.04, 18.21], [2.5, 8.35, 18.77], [1.43, 9.64, 19.33], [-3.49, 4.72, 19.43], [-0.03, 6.01, 19.91], [-1.38, 7.94, 20.06], [0.99, 7.5, 20.91], [-0.04, 9.43, 21.0], [-6.54, 5.55, 21.16], [-3.97, 5.09, 21.92], [2.5, 6.97, 22.17], [-1.13, 8.37, 22.55], [1.22, 9.32, 22.81], [-5.03, 4.71, 23.3], [-0.82, 6.17, 23.94], [1.67, 7.02, 23.95], [0.05, 8.06, 24.17], [-4.22, 3.98, 24.65], [1.46, 1.52, 7.08], [-2.21, 8.81, 7.75], [5.96, 4.84, 7.42], [3.69, 4.41, 8.42], [-5.05, 6.25, 8.45], [-3.44, 7.55, 8.91], [1.43, 2.84, 9.38], [2.61, 4.14, 9.78], [6.49, 5.36, 10.33], [-5.99, 6.18, 10.34], [-2.52, 7.44, 10.85], [3.62, 3.61, 11.11], [-1.54, 8.96, 11.88], [5.02, 5.1, 12.01], [-4.03, 7.02, 12.16], [-6.44, 6.56, 12.89], [2.5, 2.74, 13.13], [4.02, 4.03, 13.6], [-1.07, 10.67, 13.7], [-2.5, 6.18, 14.25], [-3.57, 7.49, 14.81], [1.52, 2.54, 14.91], [-2.5, 9.62, 15.38], [-6.44, 5.8, 15.62], [5.99, 5.34, 16.34], [-5.01, 7.26, 16.51], [3.49, 3.39, 16.68], [-1.44, 8.73, 17.4], [2.5, 4.91, 17.64], [-5.99, 6.19, 18.12], [-3.57, 7.04, 18.21], [-2.5, 8.35, 18.77], [3.93, 3.84, 19.33], [-1.0, 10.53, 19.43], [-5.02, 6.03, 19.91], [1.13, 2.17, 20.08], [-4.0, 7.53, 20.94], [2.49, 3.64, 21.05], [3.53, 5.51, 21.22], [6.09, 5.1, 21.98], [-2.55, 6.96, 22.27], [1.42, 2.55, 22.57], [3.81, 3.51, 23.0], [5.09, 4.69, 23.41], [-6.0, 6.1, 23.78], [-3.49, 6.85, 24.0], [2.44, 2.16, 24.28], [-1.2, 10.0, 24.63], [3.97, 7.32, 7.08], [0.29, 3.01, 7.75], [0.95, 4.84, 7.42], [-1.32, 4.41, 8.42], [4.97, 6.25, 8.45], [-0.93, 1.76, 8.91], [-3.57, 2.84, 9.38], [-2.4, 4.14, 9.78], [1.48, 5.36, 10.33], [4.03, 6.18, 10.34], [-0.01, 1.65, 10.85], [-1.39, 3.61, 11.11], [0.96, 3.16, 11.88], [0.01, 5.1, 12.01], [-1.52, 1.23, 12.16], [3.57, 6.56, 12.89], [-2.5, 2.74, 13.13], [-0.99, 4.03, 13.6], [1.44, 4.87, 13.7], [0.0, 0.39, 14.25], [-1.07, 1.69, 14.81], [4.02, 8.34, 14.91], [0.0, 3.82, 15.38], [3.57, 5.8, 15.62], [0.99, 5.34, 16.34], [5.01, 7.26, 16.51], [-1.52, 3.39, 16.68], [1.07, 2.93, 17.4], [-2.5, 4.91, 17.64], [4.02, 6.19, 18.12], [-1.07, 1.24, 18.21], [0.0, 2.55, 18.77], [-1.07, 3.85, 19.33], [1.52, 4.74, 19.46], [5.01, 6.03, 19.91], [3.62, 7.93, 20.08], [-1.5, 1.75, 20.96], [-2.52, 3.66, 21.01], [-1.51, 5.53, 21.24], [1.09, 5.07, 22.03], [-0.01, 1.15, 22.26], [3.9, 8.41, 22.51], [-1.25, 3.59, 23.03], [0.1, 4.72, 23.48], [4.21, 6.16, 23.89], [-0.9, 1.24, 24.1], [-2.58, 2.32, 24.2], [1.16, 4.02, 24.72], [-5.07, 6.57, 46.09], [-1.31, 9.7, 46.09], [-2.83, 5.88, 46.7], [0.92, 4.59, 46.7], [-1.81, 7.44, 45.11], [1.94, 3.03, 45.11], [0.28, 6.21, 44.8], [-3.48, 4.26, 44.81], [0.47, 9.31, 43.15], [-3.29, 6.95, 43.16], [-1.83, 4.59, 42.92], [-5.58, 5.88, 42.92], [-2.9, 8.79, 41.41], [0.86, 7.47, 41.41], [2.32, 9.78, 41.2], [-1.46, 6.49, 41.2], [-5.2, 6.89, 39.44], [-1.45, 9.39, 39.45], [-2.9, 5.89, 39.23], [0.86, 4.58, 39.24], [-1.8, 7.47, 37.72], [1.95, 3.0, 37.72], [0.49, 6.47, 37.5], [-3.25, 3.98, 37.5], [0.49, 9.37, 35.76], [-3.26, 6.87, 35.76], [-1.81, 4.57, 35.54], [-5.57, 5.89, 35.54], [-2.9, 8.79, 34.03], [0.86, 7.47, 34.02], [2.32, 9.78, 33.82], [-1.46, 6.49, 33.81], [-5.2, 6.89, 32.06], [-1.45, 9.39, 32.06], [-2.9, 5.89, 31.85], [0.86, 4.58, 31.85], [-1.78, 7.49, 30.36], [1.96, 2.99, 30.33], [0.48, 6.41, 30.08], [-3.28, 4.05, 30.05], [0.34, 9.57, 28.58], [-3.65, 7.31, 28.7], [-1.72, 4.54, 28.14], [-5.51, 5.78, 28.15], [-3.29, 8.72, 26.75], [0.65, 7.88, 26.88], [2.66, 9.69, 26.55], [-1.59, 6.79, 27.02], [2.44, 6.57, 46.09], [-1.31, 3.91, 46.09], [4.68, 5.88, 46.7], [0.92, 10.39, 46.7], [-1.81, 1.65, 45.11], [1.94, 8.83, 45.11], [-7.24, 6.21, 44.8], [4.03, 4.26, 44.81], [0.47, 3.52, 43.15], [4.22, 6.95, 43.16], [-1.83, 10.39, 42.92], [1.93, 5.88, 42.92], [-2.9, 2.99, 41.41], [0.86, 1.68, 41.41], [2.32, 3.99, 41.2], [6.05, 6.49, 41.2], [2.32, 6.89, 39.44], [-1.45, 3.6, 39.45], [4.62, 5.89, 39.23], [0.86, 10.37, 39.24], [-1.8, 1.67, 37.72], [1.95, 8.79, 37.72], [-7.02, 6.47, 37.5], [4.26, 3.98, 37.5], [0.49, 3.57, 35.76], [4.26, 6.87, 35.76], [-1.81, 10.36, 35.54], [1.95, 5.89, 35.54], [-2.9, 2.99, 34.03], [0.86, 1.68, 34.02], [2.32, 3.99, 33.82], [6.05, 6.49, 33.81], [2.32, 6.89, 32.06], [-1.45, 3.6, 32.06], [4.62, 5.89, 31.85], [0.86, 10.37, 31.85], [-1.8, 1.69, 30.36], [1.97, 8.79, 30.36], [-7.06, 6.42, 30.12], [4.26, 4.08, 30.05], [0.37, 3.25, 28.41], [4.32, 6.75, 28.37], [-1.95, 10.43, 27.92], [1.9, 6.12, 28.05], [-2.76, 2.76, 26.89], [0.93, 1.56, 26.66], [1.93, 4.3, 26.49], [6.79, 5.79, 25.75]], "largest_force_eV_per_A": 0.077}, "notes_on_the_results": {"warnings": ["The joined cell has rearranged, moving an atom of Zn in ZnAs by 1.2 Å, and another search could end elsewhere.", "The crystals have begun to react or mix, and the values include that. These atoms have lost at least half of their shortest bonds to their own crystal, and are bonded to the other: 1 Zn of ZnAs (from As to O).", "The comparison with measurements had no search of the whole zone, and took every spin–orbit shift from r²SCAN, so it doesn't test how the edges of ZnAs are found here."]}, "run_times": ["structure search with the learned potential PET-MAD and D3 (240 atoms): 757 s on 16 vCPUs (AMD EPYC).", "r²SCAN+rVV10 potentials and edges of a bulk crystal in our DFT code, 2 runs (12 to 16 atoms): 7 to 9 s each on 16 vCPUs (AMD EPYC, Intel Xeon).", "HSE06 band edges of a bulk crystal in our DFT code, 2 runs (12 to 16 atoms): 13 s each on 16 vCPUs (AMD EPYC).", "r²SCAN+rVV10 relaxation of a slab in our DFT code, 7 runs (96 to 240 atoms): 56 to 2,474 s each on 16 vCPUs (AMD EPYC, Intel Xeon).", "r²SCAN+rVV10 single point of a slab in our DFT code, 7 runs (96 to 240 atoms): 59 to 371 s each on 16 vCPUs (AMD EPYC, Intel Xeon).", "HSE06 band edges of Zr₃GeO₈, at listed points and over the zone, in our DFT code (12 atoms): 20 s on 16 vCPUs (AMD EPYC).", "HSE06 band edges of ZnAs, at listed points and over the zone, in our DFT code (16 atoms): 15 s on 16 vCPUs (AMD EPYC)."]}